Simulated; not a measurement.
{"property": "nucleation of a metal on a surface: a small cluster, flat against heaped", "metal": "Mg", "atoms": 3, "substrate": "bare TaC(100)", "series": ["Mg clusters on bare TaC(100), by the number of atoms", "Clusters of 3 atoms on bare TaC(100), by the metal", "Clusters of 3 Mg atoms, by the substrate"], "slab": "The slab was cut from the bulk crystal, with 4 atomic layers. The lowest 2 are held at the bulk's places. Its cell has 104 atoms. ", "method": "Plane-wave PAW DFT, with a dipole correction, a 3×3 k-mesh and 0.15 eV of Gaussian smearing, from which the energies are extrapolated to none. r²SCAN+rVV10 (cutoff 450 eV) chose the structures. RPBE (420 eV) and PBEsol (420 eV) relaxed those again wherever they give a value, with no wider search. All are on r²SCAN+rVV10's lattice. In the DFT code each final energy had a search for lower electronic states with collinear spins, which doesn't try every magnetic order. There is no spin–orbit, zero-point or thermal term, and no vibrations were calculated. The free atom is in each method's lowest state, which needn't be the real atom's.", "search": "The learned potentials PET-MAD-S v1.6.0 and PET-OMat-S v1.0.0 (with D3) and a third one relaxed 410 random, grown and altered starts, and any that split or came within 4.3 Å of its periodic image was dropped. r²SCAN+rVV10 at 450 eV on a 2×2 k-mesh shifted off Γ began to relax 10 of their low structures, and went on with 5, of which 1 had the full settings. A potential also chose some of the relaxations' steps, but every structure here ends on DFT's own forces (at most 0.06 eV/Å, or 0.08 in the other relaxed methods).", "definitions": "A cluster is heaped if an atom sits on top of others, or stands over 1.2 Å above one and clearly further from the slab, so an upright one counts. Any other is called flat, and can be tilted, puckered or even three-dimensional. Either may be a saddle. One under which a bond of the slab has parted counts apart, as reacted. Reactions, alloying and defects weren't searched for. But for their difference, the energies are of the lower of flat and heaped, and a positive binding is a gain.", "known_errors": "This method missed our own marks against measurements. In r²SCAN+rVV10, dimers' binding on metals had a median error of 47% (0.09 eV; always guessing the measured median gives 34%), too strong in 6 of 14, with the right sign in 10 of 11 changes over 0.1 eV. Lone atoms' binding, nearly all on metals, had a median error of 26% (0.53 eV; always guessing the measured median gives 15%), too strong in 21 of 26, with the right sign in 48 of 62 changes over 0.1 eV. Whether the flat cluster of six is the lower gave the observed wetting in 50 of 59 pairs, and wrongly said 'wets' in 9 and 'does not wet' in 0, while guessing that metals alone are wetted gets 50. No nitride, silica or passivated face was among these. A search of twice the effort from another seed, on 25 random pairs of this sort, ended over 0.1 eV lower for 8 of 129 structures and as much higher for 1 (by at most 1.2 eV, or 11% of that one's binding against free atoms). It found 6 forms that the first hadn't, and missed 3. With a denser mesh (and a metal one layer thicker) or a wider sheet, the binding per atom of 12 clusters of four against free atoms moved by at most 0.09 eV (2%). Heaped less flat moved by at most 0.11 eV (10% of its mean size), but for one case whose new search missed the lowest heap, by 2.0 eV.", "energies_eV": {"binding per atom, against lone adatoms": {"r²SCAN+rVV10": 0.51, "RPBE": 0.46, "PBEsol": 0.46}, "binding of the last atom, against a lone adatom": {"r²SCAN+rVV10": 0.8, "RPBE": 0.75, "PBEsol": 0.75}, "energy per atom over the bulk metal": {"r²SCAN+rVV10": 0.03, "RPBE": 0.21, "PBEsol": 0.04}, "binding per atom, against free atoms": {"r²SCAN+rVV10": 1.79, "RPBE": 1.12, "PBEsol": 1.68}}, "agreement_on_the_sign": {"binding per atom, against lone adatoms": "all 3 methods agree"}, "forms_not_found": {"heaped": "Of the heaped structures that r²SCAN+rVV10 followed, 2 became flat."}, "structures_in_r²SCAN+rVV10": {"surface_cell_ang": [[11.35, 0.0], [0.0, 11.35]], "flat": {"shape": "a line", "raised_atoms": 0, "distances_between_neighbours_ang": [3.03, 3.03], "each_atom's_nearest_in_the_slab_ang": ["C 2.18", "C 2.20", "C 2.18"], "heights_over_the_clean_slab's_highest_atom_but_H_ang": [2.13, 2.15, 2.13], "largest_move_of_a_slab_atom_but_H_ang": 0.07, "atoms'_Hirshfeld_moments_muB": [0.0, 0.0, 0.0], "moment_of_the_cell_muB": 0.0, "work_function_eV": 3.73, "binding_within_the_cluster_lifted_off_and_frozen_eV": 0.19, "binding_of_that_frozen_cluster_to_the_slab_eV": 5.17, "distance_to_its_periodic_image_ang": 7.1, "atoms_from_its_middle_ang": ["Mg 1.68 2.52 -0.01", "Mg 0.00 0.00 0.01", "Mg -1.68 -2.52 -0.01"], "nearest_slab_atoms_ang": ["C -1.74 -2.61 -2.18", "C 1.74 2.61 -2.18", "C 0.00 0.00 -2.19", "Ta -2.21 -0.41 -2.26", "Ta 2.21 0.41 -2.26", "Ta 0.47 -2.21 -2.27", "Ta -0.47 2.20 -2.27", "Ta 3.95 3.06 -2.26", "Ta -3.95 -3.06 -2.26", "Ta 1.31 4.82 -2.27", "Ta -1.31 -4.82 -2.27"]}}, "lone_adatom": {"binding_against_the_free_atom_eV": {"r²SCAN+rVV10": 1.28, "RPBE": 0.66, "PBEsol": 1.21}, "in_r²SCAN+rVV10": {"each_atom's_nearest_in_the_slab_ang": ["C 2.18"], "heights_over_the_clean_slab's_highest_atom_but_H_ang": [2.14], "largest_move_of_a_slab_atom_but_H_ang": 0.07, "bader_charge_e": 0.77, "atoms'_Hirshfeld_moments_muB": [0.0], "moment_of_the_cell_muB": 0.0, "work_function_eV": 3.76}}, "free_atom's_unpaired_electrons": {"r²SCAN+rVV10": 0.0, "RPBE": 0.0, "PBEsol": 0.0}, "bulk_metal_cohesive_energy_eV": {"r²SCAN+rVV10": 1.82, "RPBE": 1.33, "PBEsol": 1.72}, "clean_slab_in_r²SCAN+rVV10": {"work_function_eV": 3.57}, "other_runs": "Those of the lone adatom, the clean slab and the other references are in this pair's record of two atoms, and each smaller cluster's in its own.", "run_times": ["relaxations with a learned potential, and not DFT, 3 runs (107 atoms): 1 to 18 s each on one shared H100.", "search for a cluster's structures on the learned potential PET-MAD-S v1.6.0 (107 atoms): 480 s on 8 vCPUs (AMD EPYC).", "search for a cluster's structures on the learned potential PET-OMat-S v1.0.0 (107 atoms): 431 s on 8 vCPUs (Intel Xeon).", "r²SCAN+rVV10 points of a first look at a cluster, in the DFT code, 2 runs (107 atoms): 12 to 15 s each on one H100.", "r²SCAN+rVV10 points of a first look at a cluster (first steps chosen on PET-OMat-S v1.0.0, corrected to them), in the DFT code, 6 runs (107 atoms): 18 to 19 s each on one H100.", "r²SCAN+rVV10 points of a first look at a cluster (first steps chosen on PET-MAD-S v1.6.0, corrected to them), in the DFT code, 2 runs (107 atoms): 20 to 21 s each on one H100.", "r²SCAN+rVV10 points that relax a cluster (first steps chosen on PET-OMat-S v1.0.0, corrected to them), in the DFT code, 4 runs (107 atoms): 18 to 54 s each on one H100.", "r²SCAN+rVV10 points that relax a cluster, with the search for lower states (first steps chosen on PET-MAD-S v1.6.0, corrected to them), in the DFT code (107 atoms): 61 s on one H100.", "RPBE points that relax a cluster, with the search for lower states (first steps chosen on PET-MAD-S v1.6.0, corrected to them), in the DFT code (107 atoms): 37 s on one H100.", "PBEsol points that relax a cluster, with the search for lower states (first steps chosen on PET-MAD-S v1.6.0, corrected to them), in the DFT code (107 atoms): 37 s on one H100.", "r²SCAN+rVV10 single points of a cluster lifted off its slab, with the search for lower states, in the DFT code (3 atoms): 13 s on one H100."]}